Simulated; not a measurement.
{"material": "P2₁2₁2₁ Ag₂SiO₃(011) on Fm-3m PbSe(110)", "family": "junctions of semiconductors and insulators", "design": {"substrate": "PbSe", "film": "Ag2SiO3", "fit": 1}, "method": "One abrupt interface between two stoichiometric slabs in vacuum, at 0 K, with the film strained to the substrate. Indices are on the axes of each space group's standard setting. Each crystal was relaxed beforehand in r²SCAN+rVV10 in VASP. The learned potential PET-MAD ranked its faces and endings, and with D3 chose the arrangement, and but for magnetic metals and some other magnets set the film's thinning and inner displacements and each slab's far face, which DFT holds as they are. r²SCAN+rVV10 in our DFT code (PAW, 480 eV, dipole correction) relaxed up to 6 Å on each side of the interface, and the same atoms of each slab alone, for up to three pairs of endings. The values are those of the pair with the highest work of separation less the cost of its two cuts, which is the potential's less what the bare slabs gain in DFT. Band edges are those of the unstrained bulk crystals in HSE06, plus any spin–orbit shift, lined up by the atoms' potentials in each slab's middle, and followed to the interface along any field there. The spin–orbit shifts of PbSe are HSE06's own, on that build. They're how far the whole zone's edges move, against the mean potential, when the coupling is turned on. The spin–orbit shifts of Ag₂SiO₃ are from r²SCAN in VASP.", "check_against_measurements": {"summary": "The valence offsets were compared with published measurements on 103 pairs, whatever face was measured, and the conduction offsets on 40, many of them derived from measured gaps. They were 0.91 and 0.93 eV off (root mean square). Half of the valence offsets were within 0.38 eV, but 19 missed by over 1 eV, and the worst by 3.9 eV. Sorted afterwards, those with a face that is said to be made neutral by a partly filled plane, or with a warning of a field, did no better than predicting no change, and those with a gap of over 6 eV were about 1.2 eV off. The work and the dipole are unchecked. About a fifth of the library was added after this comparison: most of its magnets, ordered alloys and semimetals, every crystal of over 24 atoms, and those with Pr, Nd or a noble gas.", "properties": {"valence offset": {"bar": "missed, with a mean error in a change of 0.92 eV, against a bar of 0.35 and 1.76 for predicting no change", "least_change_taken_as_resolved": "0.95 eV"}, "conduction offset": {"bar": "missed, with a mean error in a change of 0.70 eV, against a bar of 0.35 and 1.42 for predicting no change", "least_change_taken_as_resolved": "0.95 eV"}}}, "known_limit": "Our DFT code often warns that a k-mesh, which is shifted off Γ, lacks the crystal's symmetry. For 107 bulk crystals with that warning, the HSE06 gaps were within 0.1 eV of VASP's. Its effect on the slabs is untested.", "warnings": ["Nothing tests how far the two crystals would react in time, or whether this interface could be grown. Other faces, endings or oxygen contents can give very different values."], "caution": "Some of these results are doubtful; see the notes after them.", "substrate": {"formula": "PbSe", "space_group": "Fm-3m", "lattice_lengths_A": [6.145, 6.145, 6.145], "face": "(110)", "cells_in_the_ending": 1, "outer_planes_before_relaxing": "PbSe, PbSe at 2.2 Å", "on_the_relaxed_bare_face": "each element's outermost atom lies at a depth of 0.0 Å for Se and 0.1 Å for Pb", "hse06_gap_eV": 0.15, "r2scan_rvv10_gap_without_spin_orbit_coupling_eV": 0.57, "spin_orbit_coupling_included": true, "bare_ionisation_energy_eV": 4.69, "bare_electron_affinity_eV": 4.53}, "film": {"formula": "Ag2SiO3", "space_group": "P2_12_12_1", "lattice_lengths_A": [4.551, 6.998, 9.953], "face": "(011)", "cells_in_the_ending": 1, "outer_planes_before_relaxing": "Ag, Ag at 0.4 Å, O₂ at 1.0 Å, AgO at 1.3 Å (the cut goes through a plane of Ag₂, and leaves it partly filled, with Ag)", "on_the_relaxed_bare_face": "each element's outermost atom lies at a depth of 0.0 Å for Ag, 0.3 Å for O and 1.2 Å for Si", "note": "The lattice lengths are the unstrained crystal's, and the bare levels the strained film's.", "hse06_gap_eV": 2.02, "r2scan_rvv10_gap_without_spin_orbit_coupling_eV": 0.99, "spin_orbit_coupling_included": true, "bare_ionisation_energy_eV": 6.11, "bare_electron_affinity_eV": 4.1}, "fit": "1 cell of Ag₂SiO₃(011) on 2 of PbSe(110), with [100] along [1-10], in 53.4 Å² and 140 atoms; the film is strained by +1.0% and −4.5% in the plane and +2.8% along its normal", "values": {"valence_offset_eV": -1.4, "conduction_offset_eV": 0.47, "work_of_separation_J_per_m2": 1.48, "shortest_distance_across_A": 2.41, "interface_dipole_eV": 0.03, "alignment": "straddling (type I), with the lower conduction edge in PbSe and the higher valence edge in PbSe"}, "standard_errors": {}, "definitions": {"valence_offset_eV": "The film's valence edge less the substrate's.", "conduction_offset_eV": "The film's conduction edge less the substrate's.", "work_of_separation_J_per_m2": "The energy to part the interface into two relaxed slabs, with the film still strained.", "shortest_distance_across_A": "The shortest distance between an atom of the substrate and one of the film.", "interface_dipole_eV": "How far joining raises the film's levels against the substrate's, from where a common vacuum level puts them."}, "search": ["the learned potential PET-MAD, with D3's dispersion, relaxed 30 placings of 3 pairs of endings, and has a work of separation of 1.48 J/m² for this one", "PbSe ends, before relaxing and in one cell of its face, in PbSe, PbSe at 2.2 Å", "Ag₂SiO₃ ends, before relaxing and in one cell of its face, in Ag, Ag at 0.4 Å, O₂ at 1.0 Å, AgO at 1.3 Å (the cut goes through a plane of Ag₂, and leaves it partly filled, with Ag)", "Ag₂SiO₃ is chiral, and the search may have laid it in either hand"], "other_endings": ["in the same DFT with Ag₂SiO₃ ending in Ag, Ag at 0.4 Å, O₂ at 1.4 Å, AgO at 1.7 Å (the cut goes through a plane of Ag₂, and leaves it partly filled, with Ag), which ranks 0.27 J/m² behind: valence offset −1.33 eV, conduction offset +0.54 eV, dipole −0.73 eV and work of separation 1.24 J/m², with a bare ionisation energy of 5.29 eV for Ag₂SiO₃ and O–Pb nearest across (its joined cell's furthest atom, of Pb, moved 1.29 Å; less sure, for a rearranged joined cell)", "in the same DFT with Ag₂SiO₃ ending in Ag, Ag at 0.4 Å, O₂ at 1.4 Å, AgO at 1.7 Å (the cut goes through a plane of Ag₂, and leaves it partly filled, with Ag), which ranks 0.27 J/m² behind: valence offset −0.87 eV, conduction offset +1.00 eV, dipole −0.26 eV and work of separation 1.17 J/m², with a bare ionisation energy of 5.29 eV for Ag₂SiO₃ and O–Pb nearest across (its joined cell's furthest atom, of Ag, moved 1.90 Å; less sure, for a rearranged joined cell and the start of a reaction or of mixing)"], "bonding": "shortest distance across 2.41 Å (O–Pb, the film's atom first); contacts within 1.17 times their covalent radii and 0.7 Å of both atoms' shortest: O–Pb 1.9 per nm² at 2.41 Å, Ag–Se 9.4 per nm² at 2.48–2.78 Å", "structure": {"cell_A": [[4.345, 0.0, 0.0], [0.0, 12.29, 0.0], [0.0, 0.0, 60.48]], "symbols": "Pb Se Pb Se Pb Se Pb Se Pb Se Pb Se Pb Se Pb Se Pb Se Pb Se Pb Se Pb Se Pb Se Pb Se Pb Se Pb Se Pb Se Pb Se Pb Se Pb Se Pb Se Pb Se Ag Ag O O O Ag Si Ag O O Si O O Si O O Ag Si Ag O O O Ag Ag Ag Ag O O O Ag Si Ag O O Si O O Si O O Ag Si Ag O O O Ag Ag Ag Ag O O O Ag Si Ag O O Si O O Si O O Ag Si Ag O O O Ag Ag Ag Ag O O O Ag Si Ag O O Si O O Si O O Ag Si Ag O O O Ag Ag", "substrate_atoms": 44, "positions_from_the_learned_potential_A": [[0.0, 0.2, 7.48], [4.34, 2.99, 7.44], [2.17, 3.08, 9.38], [2.17, 12.28, 9.41], [0.0, 0.03, 11.79], [0.0, 3.04, 11.79], [2.17, 3.07, 13.87], [2.17, 0.0, 13.87], [0.0, 0.0, 16.04], [0.0, 3.07, 16.04], [2.17, 3.07, 18.22], [2.17, 0.0, 18.22], [0.0, 0.0, 20.39], [0.0, 3.07, 20.39], [2.17, 3.07, 22.56], [2.17, 0.0, 22.56], [0.0, 0.02, 24.81], [0.02, 3.08, 24.72], [2.16, 3.1, 26.92], [2.11, 12.26, 27.01], [0.04, 12.2, 29.26], [0.05, 3.05, 29.02], [0.0, 6.34, 7.48], [4.34, 9.13, 7.44], [2.17, 9.23, 9.38], [2.17, 6.14, 9.41], [0.0, 6.17, 11.79], [0.0, 9.18, 11.79], [2.17, 9.22, 13.87], [2.17, 6.14, 13.87], [0.0, 6.14, 16.04], [0.0, 9.22, 16.04], [2.17, 9.22, 18.22], [2.17, 6.14, 18.22], [0.0, 6.14, 20.39], [0.0, 9.22, 20.39], [2.17, 9.22, 22.56], [2.17, 6.14, 22.56], [4.28, 6.12, 24.86], [4.34, 9.21, 24.6], [2.07, 9.2, 26.72], [2.21, 6.12, 27.08], [4.11, 6.34, 29.45], [4.28, 9.13, 28.72], [0.25, 2.81, 53.04], [4.21, 7.38, 53.0], [4.04, 10.79, 52.72], [0.98, 0.89, 52.64], [0.28, 4.84, 52.57], [2.54, 9.51, 52.16], [0.27, 11.98, 51.84], [2.28, 2.35, 51.41], [1.2, 8.11, 51.28], [2.94, 6.23, 51.32], [4.06, 5.06, 51.09], [1.35, 11.32, 50.74], [3.55, 0.38, 50.74], [1.87, 6.96, 50.35], [0.78, 5.76, 50.03], [3.45, 3.82, 50.24], [4.25, 9.24, 49.88], [2.43, 12.02, 49.73], [0.4, 2.36, 49.24], [2.48, 7.51, 48.98], [3.1, 10.83, 48.85], [1.83, 0.85, 48.74], [2.28, 4.29, 48.25], [1.79, 9.49, 47.76], [3.96, 6.57, 47.76], [0.09, 11.7, 47.34], [3.91, 2.97, 46.89], [0.92, 5.22, 46.61], [0.44, 8.49, 46.44], [2.58, 1.37, 46.39], [0.21, 3.98, 45.84], [2.1, 6.82, 45.55], [1.28, 12.15, 45.47], [3.07, 10.25, 45.5], [4.16, 9.08, 45.09], [1.31, 3.21, 44.88], [3.48, 4.61, 44.76], [1.98, 11.03, 44.54], [0.89, 9.87, 44.14], [3.45, 7.96, 44.16], [4.27, 1.01, 44.09], [2.39, 3.84, 43.8], [0.41, 6.45, 43.25], [2.61, 11.63, 43.19], [3.1, 2.6, 43.03], [1.73, 4.85, 42.75], [2.26, 8.41, 42.29], [1.79, 1.26, 41.88], [3.96, 10.63, 41.87], [0.09, 3.48, 41.45], [3.91, 7.03, 41.0], [0.92, 9.29, 40.73], [0.44, 0.26, 40.55], [2.58, 5.43, 40.5], [0.21, 8.05, 39.95], [2.1, 10.88, 39.66], [1.28, 3.93, 39.59], [3.07, 2.02, 39.61], [4.16, 0.86, 39.21], [1.31, 7.28, 38.99], [3.48, 8.68, 38.87], [1.98, 2.81, 38.65], [0.89, 1.64, 38.25], [3.45, 12.02, 38.27], [4.27, 5.07, 38.2], [2.39, 7.9, 37.91], [0.41, 10.52, 37.36], [2.61, 3.4, 37.3], [3.1, 6.67, 37.14], [1.73, 8.91, 36.86], [2.26, 0.19, 36.41], [1.79, 5.33, 35.99], [3.96, 2.41, 35.98], [0.12, 7.54, 35.47], [3.85, 10.96, 35.08], [0.85, 0.99, 34.88], [0.4, 4.37, 34.67], [2.48, 9.36, 34.53], [0.15, 12.04, 34.11], [2.05, 2.62, 33.94], [1.25, 7.9, 33.38], [3.04, 6.08, 33.59], [4.1, 4.86, 33.29], [1.26, 11.31, 33.13], [3.42, 0.44, 33.06], [1.94, 6.7, 32.54], [0.84, 5.51, 32.23], [3.33, 3.69, 32.48], [4.25, 9.16, 32.29], [2.36, 11.92, 32.07], [0.33, 2.13, 31.72], [2.55, 7.08, 31.1], [3.17, 10.76, 31.32], [1.74, 0.61, 30.97], [2.2, 3.71, 30.4], [1.93, 9.25, 30.22]], "relaxed_positions_A": [[0.0, 0.2, 7.48], [4.34, 2.99, 7.44], [2.17, 3.08, 9.38], [2.17, 12.28, 9.41], [0.0, 0.03, 11.79], [0.0, 3.04, 11.79], [2.17, 3.07, 13.87], [2.17, 0.0, 13.87], [0.0, 0.0, 16.04], [0.0, 3.07, 16.04], [2.17, 3.07, 18.22], [2.17, 0.0, 18.22], [0.0, 0.0, 20.39], [0.0, 3.07, 20.39], [2.17, 3.07, 22.56], [2.17, 0.0, 22.56], [0.02, 0.02, 24.77], [0.02, 3.08, 24.77], [2.16, 3.1, 26.92], [2.11, 12.27, 27.0], [0.07, 12.21, 29.22], [0.05, 3.07, 29.08], [0.0, 6.34, 7.48], [4.34, 9.13, 7.44], [2.17, 9.23, 9.38], [2.17, 6.14, 9.41], [0.0, 6.17, 11.79], [0.0, 9.18, 11.79], [2.17, 9.22, 13.87], [2.17, 6.14, 13.87], [0.0, 6.14, 16.04], [0.0, 9.22, 16.04], [2.17, 9.22, 18.22], [2.17, 6.14, 18.22], [0.0, 6.14, 20.39], [0.0, 9.22, 20.39], [2.17, 9.22, 22.56], [2.17, 6.14, 22.56], [4.28, 6.13, 24.81], [4.33, 9.21, 24.63], [2.06, 9.21, 26.72], [2.2, 6.14, 27.06], [4.1, 6.33, 29.38], [4.29, 9.14, 28.75], [0.28, 2.84, 53.02], [4.24, 7.42, 52.98], [4.07, 10.83, 52.71], [1.01, 0.92, 52.62], [0.31, 4.87, 52.56], [2.57, 9.55, 52.14], [0.3, 12.01, 51.82], [2.31, 2.38, 51.4], [1.23, 8.15, 51.26], [2.97, 6.27, 51.3], [4.09, 5.09, 51.07], [1.38, 11.35, 50.72], [3.58, 0.41, 50.72], [1.9, 6.99, 50.33], [0.81, 5.79, 50.01], [3.48, 3.85, 50.22], [4.28, 9.27, 49.86], [2.46, 12.06, 49.71], [0.43, 2.39, 49.23], [2.51, 7.55, 48.96], [3.13, 10.86, 48.84], [1.86, 0.89, 48.73], [2.31, 4.32, 48.23], [1.82, 9.52, 47.75], [3.99, 6.6, 47.74], [0.12, 11.74, 47.32], [3.94, 3.0, 46.87], [0.95, 5.25, 46.6], [0.47, 8.52, 46.42], [2.61, 1.4, 46.37], [0.24, 4.02, 45.82], [2.13, 6.85, 45.53], [1.31, 12.19, 45.46], [3.1, 10.28, 45.48], [4.19, 9.11, 45.08], [1.34, 3.24, 44.86], [3.51, 4.65, 44.74], [2.01, 11.07, 44.52], [0.92, 9.9, 44.12], [3.48, 7.99, 44.14], [4.3, 1.04, 44.07], [2.42, 3.87, 43.78], [0.44, 6.49, 43.23], [2.64, 11.66, 43.17], [3.13, 2.64, 43.01], [1.76, 4.88, 42.73], [2.29, 8.45, 42.28], [1.82, 1.3, 41.86], [3.99, 10.67, 41.85], [0.12, 3.51, 41.44], [3.94, 7.07, 40.99], [0.95, 9.32, 40.71], [0.47, 0.3, 40.54], [2.61, 5.47, 40.48], [0.24, 8.08, 39.93], [2.13, 10.92, 39.64], [1.31, 3.96, 39.57], [3.1, 2.06, 39.59], [4.19, 0.89, 39.19], [1.34, 7.31, 38.97], [3.51, 8.71, 38.86], [2.01, 2.84, 38.63], [0.92, 1.68, 38.23], [3.48, 12.06, 38.25], [4.3, 5.11, 38.19], [2.42, 7.94, 37.9], [0.44, 10.55, 37.35], [2.64, 3.44, 37.29], [3.13, 6.7, 37.12], [1.76, 8.95, 36.84], [2.29, 0.22, 36.39], [1.82, 5.36, 35.97], [3.99, 2.44, 35.97], [0.15, 7.56, 35.45], [3.84, 10.99, 35.13], [0.86, 0.99, 34.88], [0.45, 4.36, 34.69], [2.52, 9.38, 34.52], [0.15, 12.04, 34.12], [2.05, 2.59, 33.89], [1.3, 7.89, 33.4], [3.1, 6.08, 33.62], [4.15, 4.85, 33.31], [1.26, 11.29, 33.16], [3.41, 0.42, 33.06], [2.0, 6.69, 32.55], [0.91, 5.49, 32.26], [3.36, 3.68, 32.53], [4.29, 9.11, 32.28], [2.36, 11.87, 32.09], [0.32, 2.11, 31.67], [2.63, 7.09, 31.13], [3.17, 10.69, 31.38], [1.73, 0.55, 30.98], [2.21, 3.74, 30.44], [1.94, 9.25, 30.2]], "largest_force_eV_per_A": 0.012}, "notes_on_the_results": {"warnings": ["Spin–orbit coupling may close or invert PbSe's gap, so its edges may be out by a few tenths of an eV.", "Ag₂SiO₃'s bare levels, and so the dipole, are those of its partly filled plane, and may be far from a real surface's. So may the line-up, where the crystals hardly bond.", "The comparison with measurements had no search of the whole zone, and took every spin–orbit shift from r²SCAN, so it doesn't test how the edges of PbSe are found here."]}, "run_times": ["structure search with the learned potential PET-MAD and D3 (140 atoms): 434 s on 16 vCPUs (AMD EPYC).", "r²SCAN+rVV10 potentials and edges of a bulk crystal in our DFT code, 2 runs (2 to 24 atoms): 4 to 16 s each on 16 vCPUs (AMD EPYC).", "HSE06 band edges of a bulk crystal in our DFT code (2 atoms): 6 s on 16 vCPUs (AMD EPYC).", "HSE06 band edges of a bulk crystal in our DFT code (24 atoms): 9 s on 60 vCPUs (AMD EPYC).", "r²SCAN+rVV10 relaxation of a slab in our DFT code, 7 runs (44 to 140 atoms): 81 to 1,048 s each on 16 vCPUs (AMD EPYC, Intel Xeon).", "r²SCAN+rVV10 single point of a slab in our DFT code, 7 runs (44 to 140 atoms): 29 to 828 s each on 16 vCPUs (AMD EPYC, Intel Xeon).", "HSE06 band edges of PbSe, at listed points and over the zone, in our DFT code (2 atoms): 9 s on 16 vCPUs (Intel Xeon).", "HSE06 band edges of PbSe over the zone, without and with spin–orbit coupling, each started from r²SCAN, in our DFT code (2 atoms): 41 s on 16 vCPUs (Intel Xeon).", "HSE06 band edges of Ag₂SiO₃, at listed points and over the zone, in our DFT code (24 atoms): 29 s on 16 vCPUs (AMD EPYC)."]}